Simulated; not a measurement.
{"material": "amorphous Al₄₆Si₃₄La₂₀ oxide", "family": "silicate, aluminate and oxynitride glasses", "design": {"Al": 46, "Mg": 0, "Sr": 0, "La": 20, "Y": 0, "Sc": 0, "Ta": 0, "Ti": 0, "nitrogen": 0}, "nominal_atomic_percent": {"Al": 17.23, "Si": 12.73, "La": 7.49, "O": 62.55}, "method": "One small cell of this glass, which a learned potential quenched from the melt. r²SCAN in the DFT code relaxed the atoms without spin, in a cell whose volume the potential had set, and HSE06 was run on the result. A gap lies between a cell's highest filled and lowest empty levels at Γ, so tail and defect states count. The formation energy is from the elements' crystals and O₂ and N₂ molecules, with no correction. The quench is many orders of magnitude faster than any real melt's, and the glass has no hydrogen or pores, so a deposited film may be denser or lighter. This composition may crystallise or unmix when it is really melted.", "check_against_measurements": "None of these values has been checked against measurements.", "atoms_in_the_cell": {"Al": 14, "La": 6, "O": 50, "Si": 10}, "shows_crystalline_order": false, "formation_energy_ev_per_atom": -3.215, "r2scan_gap_ev": 4.144, "hse06_gap_ev": 5.514, "relaxation": {"converged": true, "steps": 6, "energy_change_ev": -0.078, "largest_force_left_ev_per_angstrom": 0.036}, "structure_from_the_learned_potential": {"cubic_cell_side_angstrom": 10.302, "positions_angstrom": {"Al": [[5.044, 1.092, 6.968], [9.705, 4.635, 3.795], [7.654, 0.971, 7.725], [7.771, 2.323, 0.435], [1.592, 4.426, 1.506], [7.126, 5.131, 2.064], [8.01, 3.952, 8.278], [5.177, 4.661, 9.498], [9.526, 1.498, 3.091], [5.337, 0.182, 10.118], [8.578, 8.056, 1.933], [2.252, 10.045, 9.861], [1.128, 4.866, 6.259], [6.201, 0.995, 2.581]], "La": [[9.391, 9.135, 5.717], [6.282, 6.918, 6.811], [2.206, 10.204, 3.668], [2.679, 6.882, 9.025], [6.707, 3.232, 4.804], [3.675, 6.148, 4.046]], "O": [[7.927, 8.52, 3.467], [5.08, 6.353, 10.088], [3.869, 4.848, 8.257], [7.222, 6.83, 1.377], [0.339, 5.54, 4.907], [4.271, 2.649, 6.777], [0.844, 0.716, 9.983], [0.115, 4.462, 2.299], [5.851, 0.525, 8.46], [5.617, 9.891, 3.432], [7.21, 7.616, 9.143], [0.689, 3.234, 6.681], [9.631, 2.837, 4.435], [9.167, 5.101, 8.817], [3.037, 4.144, 2.538], [9.212, 1.172, 6.579], [3.813, 7.623, 6.837], [1.329, 3.24, 0.268], [10.188, 0.079, 3.962], [1.927, 8.544, 0.46], [7.987, 4.939, 3.571], [6.959, 8.955, 5.747], [10.221, 7.56, 2.059], [6.494, 1.116, 0.83], [8.42, 9.734, 8.179], [8.389, 3.644, 6.549], [2.816, 4.751, 5.864], [1.727, 9.051, 5.708], [2.39, 7.91, 2.956], [1.948, 6.101, 0.968], [9.863, 7.682, 9.047], [0.937, 6.052, 7.58], [6.452, 4.681, 8.328], [3.939, 10.273, 6.213], [6.632, 1.473, 6.318], [9.313, 1.893, 1.21], [2.471, 9.245, 8.284], [5.579, 7.359, 4.319], [4.974, 2.279, 2.874], [5.26, 4.942, 5.83], [3.682, 0.486, 0.121], [1.097, 1.486, 2.302], [7.318, 3.956, 0.816], [5.458, 4.835, 2.692], [8.491, 9.104, 0.546], [5.55, 8.84, 0.431], [4.6, 3.615, 0.447], [7.7, 1.571, 3.267], [8.73, 6.938, 6.84], [7.988, 2.294, 8.95]], "Si": [[4.512, 3.625, 2.045], [1.462, 7.532, 1.653], [2.996, 9.054, 6.735], [0.643, 1.88, 0.754], [4.083, 4.229, 6.751], [6.224, 7.439, 0.162], [9.634, 2.641, 6.109], [9.682, 6.388, 8.032], [6.464, 8.726, 4.197], [8.55, 8.638, 9.328]]}}, "structure_relaxed_by_dft": {"cubic_cell_side_angstrom": 10.302, "positions_angstrom": {"Al": [[5.035, 1.116, 6.982], [9.708, 4.647, 3.795], [7.654, 0.969, 7.717], [7.776, 2.31, 0.439], [1.576, 4.407, 1.502], [7.134, 5.12, 2.058], [8.013, 3.943, 8.288], [5.179, 4.633, 9.484], [9.537, 1.514, 3.104], [5.321, 0.174, 10.13], [8.581, 8.043, 1.908], [2.244, 10.044, 9.883], [1.124, 4.87, 6.26], [6.213, 1.004, 2.575]], "La": [[9.429, 9.124, 5.731], [6.297, 6.956, 6.791], [2.201, 10.223, 3.706], [2.677, 6.88, 9.033], [6.708, 3.23, 4.8], [3.677, 6.144, 4.024]], "O": [[7.917, 8.544, 3.425], [5.097, 6.328, 10.073], [3.868, 4.858, 8.246], [7.233, 6.82, 1.364], [0.345, 5.542, 4.905], [4.29, 2.682, 6.734], [0.821, 0.683, 10.028], [0.097, 4.461, 2.291], [5.822, 0.518, 8.468], [5.611, 9.915, 3.435], [7.224, 7.602, 9.132], [0.694, 3.236, 6.682], [9.625, 2.851, 4.439], [9.16, 5.103, 8.826], [3.032, 4.129, 2.543], [9.211, 1.165, 6.568], [3.833, 7.655, 6.879], [1.348, 3.211, 0.274], [10.196, 0.079, 3.982], [1.92, 8.521, 0.454], [7.984, 4.953, 3.579], [6.975, 8.965, 5.717], [10.213, 7.53, 2.052], [6.496, 1.1, 0.831], [8.411, 9.72, 8.165], [8.39, 3.645, 6.555], [2.816, 4.791, 5.862], [1.728, 9.028, 5.732], [2.368, 7.903, 2.961], [1.947, 6.087, 0.979], [9.869, 7.684, 9.031], [0.93, 6.06, 7.58], [6.445, 4.641, 8.312], [3.913, 10.3, 6.227], [6.623, 1.466, 6.32], [9.318, 1.896, 1.232], [2.475, 9.243, 8.305], [5.568, 7.397, 4.312], [5.014, 2.311, 2.868], [5.255, 4.977, 5.814], [3.671, 0.483, 0.155], [1.101, 1.511, 2.34], [7.32, 3.936, 0.824], [5.452, 4.856, 2.669], [8.502, 9.107, 0.534], [5.547, 8.816, 0.414], [4.577, 3.6, 0.433], [7.706, 1.561, 3.28], [8.73, 6.913, 6.826], [7.987, 2.283, 8.956]], "Si": [[4.508, 3.637, 2.032], [1.459, 7.518, 1.65], [2.998, 9.07, 6.76], [0.645, 1.865, 0.782], [4.083, 4.258, 6.738], [6.233, 7.421, 0.143], [9.636, 2.649, 6.109], [9.674, 6.38, 8.034], [6.468, 8.747, 4.173], [8.558, 8.63, 9.318]]}}, "run_times": ["a learned potential's quench at 7 K/ps in LAMMPS, 4 melts to a run, 4 runs (398 to 403 atoms): 2,948 to 3,413 s each on 4 vCPUs (AMD EPYC, Intel Xeon).", "a learned potential's quench of 6 small cells in LAMMPS (80 atoms): 190 s on 4 vCPUs (AMD EPYC).", "r²SCAN relaxation, 6 runs (80 to 83 atoms): 24 to 37 s each on 16 vCPUs (AMD EPYC, Intel Xeon).", "r²SCAN single point, 6 runs (80 to 83 atoms): 6 to 16 s each on 16 vCPUs (AMD EPYC, Intel Xeon).", "HSE06 single point, 6 runs (80 to 83 atoms): 28 to 36 s each on 16 vCPUs (Intel Xeon)."]}